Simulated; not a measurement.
{"reaction": "TiF4 + SiH2I2 → TiF3I + SiH2FI", "what": "Exchange of ligands in the gas: F on Ti changes places with I on the Si of SiH2I2.", "about": "One reaction of two uncharged molecules in the gas. The first is a precursor for atomic layer or chemical vapour deposition, a fragment of one or the product of its earlier exchanges, and the other a co-reactant, etchant, by-product or radical that it may meet. Such reactions run where doses overlap, and are only analogues of those on a surface. The reaction was listed by rule, so the same pair may react faster in another way, and its molecules may never have been made. Each is taken as a monomer, though some, such as BH3 and many of Al's, dimerise. Formulas show which atoms are joined, and no multiple bonds.", "method": {"program": "PySCF 2.15.1, in Gaussian basis sets with density fitting. Elements beyond Kr have scalar-relativistic core potentials, and lighter ones no relativity.", "search": "The learned potential OrbMol-v2 searched each molecule's shapes, conformers and spins. It sought the path from random guesses with the bonds half made, and by drawing the free molecules together, and followed each saddle down on both sides. Isomers of one complex are taken to interconvert freely.", "structures": "The lowest few forms of each molecule and the lowest path's saddles were relaxed in ωB97X-D3(BJ), in def2-TZVP with def2-SVP on C and H. So were that path's intermediates, and the reactants' complex and the deepest one where the potential binds them by over 34 kJ/mol, in one whole spin. That functional also gave the harmonic vibrations (by finite differences), the dipoles, the Mayer bond orders and the Hirshfeld charges, whose free atoms are spherical, spin-restricted Hartree–Fock ones.", "energies": "Single points on those structures in def2-TZVPD, with no counterpoise correction. ωB97M-V is the main method, and each molecule has the spin that is lowest in it. Open shells are unrestricted, and so is a singlet saddle, pair's complex or molecule with a partly filled d shell, where ωB97X-D3(BJ) finds that lower. Those states were tested for stability only in that functional, from which the others start. The d⁰ molecules of Cr, Ru and Os were tested too, unless a doubt says otherwise, but are taken as open shells only where all four functionals prefer that by 8 kJ/mol or more, since exact exchange favours it. Other singlet molecules are restricted and untested. r²SCAN has no exact exchange, and usually puts barriers too low. Spin–orbit coupling is left out, but for the levels of free O, OH and halogen atoms, which are from separate first-order PBE0 runs in our DFT code.", "CCSD(T)": "On restricted Hartree–Fock orbitals with a frozen core, in def2-TZVPP, plus MP2's change on going to def2-QZVPP. It isn't extrapolated to a complete basis. Transition metals' outer s and p shells, and the d shells of Ga to Br and In to I, are correlated in these valence bases with no counterpoise correction, which overbinds their saddles and complexes (by up to 26 kJ/mol, or 39%, in a few tests in MP2).", "thermal_terms": "Ideal gases at 1 bar, of rigid rotors with unscaled harmonic vibrations, each in one conformer. The entropy of modes under about 100 cm⁻¹ is damped by Grimme's formula. All the methods share these terms.", "rates": "Transition-state theory from the free reactants over each saddle, with Eckart's tunnelling. That is in series with their meeting, as hard spheres 5 Å across, and with the products' parting, by detailed balance with such a meeting (or for a single product, with its falling apart at kT/h). They're forward rates, in the limit of high pressure, with any complex in a steady state. An error of 10 kJ/mol changes one eightfold at 300 °C. The shared entropies' error can be tenfold too, and isn't in the spread."}, "known_errors": ["Against measurements on small molecules, ωB97M-V missed three of our five marks. Its reaction enthalpies are off by 7 kJ/mol on average (8%) in 27 cases with no transition metal, which passed, and by 20 (24%) in 14 with one, which missed. Its 16 rates of abstraction are off threefold on average, which passed. Its 12 other rates are off twentyfold, and their changes between like cases by 106%, which missed. The worst are its only two of transition metals: Ti(NMe2)4 with NH3 is ten million times too slow, for no known reason, and Fe(CO)4 with H2, which changes spin, 20,000 times too fast. Its 20 activation energies are off by 7 kJ/mol (42%), which missed. In that order CCSD(T), which lacks that Ti case, is off by 6%, 16%, elevenfold, eightfold and 21%. Four more cases have no calculated rate. Nearly all the rates are of silanes and germanes, and none is of Mo, W, Ru, Rh or Ir, nor of an exchange between centres, a silylation, an addition to an oxo or a transfer of O.", "In 47 random cases with a rate, most of them small, a separate search from other random starts gave one over ten times higher in 1 (2%), by 300,000 times, and over ten times lower in 2.", "DFT refines only the potential's lowest saddle for a stage, unless that fails. "], "molecules": {"TiF4": {"spin": "singlet", "reacting_bonds": ["Ti–F 1.74 Å, order 0.98"], "dipole_D": 0.0, "symmetry_number": 12}, "SiH2I2": {"spin": "singlet", "reacting_bonds": ["Si–I 2.41 Å, order 1.18"], "charges_e": ["Si +0.24"], "dipole_D": 0.84, "symmetry_number": 2}, "TiF3I": {"spin": "singlet", "reacting_bonds": ["Ti–I 2.52 Å, order 1.19"], "dipole_D": 0.54, "symmetry_number": 3}, "SiH2FI": {"spin": "singlet", "reacting_bonds": ["Si–F 1.60 Å, order 1.11"], "charges_e": ["Si +0.39"], "dipole_D": 1.24, "symmetry_number": 1}}, "reaction_enthalpy_at_298_K_kJ_mol": {"ωB97M-V": -9.6, "PW6B95-D3(BJ)": -13.8, "PBE0-D3(BJ)": -6.8, "r²SCAN-D4": -15.6, "CCSD(T)": -19.6, "range": "12.8 kJ/mol, 98% of their mean size", "signs": "agree"}, "of_which_zero_point_kJ_mol": 1.4, "reaction_entropy_at_298_K_J_mol_K": 18.0, "ωB97M-V_reaction_free_energy_at_1_bar_kJ_mol": {"100 °C": -16.3, "200 °C": -18.2, "300 °C": -20.0, "400 °C": -21.8}, "paths": [{"whole_spin": "singlet", "tries": 192, "path": "The lowest found. A lower one may exist.", "stages": [{"saddle_between": "the reactants' complex and the products' complex, by descents in DFT", "imaginary_mode_cm-1": "139i", "enthalpy_over_the_free_reactants_at_298_K_kJ_mol": {"ωB97M-V": 65.8, "PW6B95-D3(BJ)": 56.6, "PBE0-D3(BJ)": 64.5, "r²SCAN-D4": 58.7, "CCSD(T)": 60.0, "range": "9.2 kJ/mol, 15% of their mean size", "signs": "agree"}, "of_which_zero_point_kJ_mol": 3.5, "entropy_at_298_K_J_mol_K": -161.5, "parting": ["Ti–F 2.07 Å, order 0.33", "Si–I 2.72 Å, order 0.60"], "forming": ["Ti–I 2.67 Å, order 0.82", "Si–F 1.79 Å, order 0.62"], "charge_on_the_first_reactants_atoms_e": -0.11, "structure_Å": "Ti 0.00 0.00 0.00; F 1.04 0.76 1.63; F -1.11 -0.17 -1.34; F -0.50 -1.32 1.01; F 1.53 -0.22 -0.80; I -0.91 2.47 0.44; Si 1.15 2.44 2.22; H 2.23 2.86 1.32; H 1.52 1.86 3.53; I 0.26 4.56 3.14"}]}], "rates": {"°C": [100, 200, 300, 400], "log10_rate_constant_cm3_per_molecule_and_s": {"ωB97M-V": [-24.2, -22.1, -20.7, -19.8], "PW6B95-D3(BJ)": [-22.9, -21.1, -19.9, -19.0], "PBE0-D3(BJ)": [-24.0, -22.0, -20.6, -19.7], "r²SCAN-D4": [-23.2, -21.3, -20.1, -19.2], "CCSD(T)": [-23.3, -21.5, -20.2, -19.3], "range": [1.3, 1.0, 0.8, 0.8]}, "ωB97M-V_log10_chance_per_collision": [-14.5, -12.5, -11.2, -10.3], "ωB97M-V_limited_at_300_°C_by": "a saddle", "ωB97M-V_tunnelling_factor_at_the_highest_saddle": [1.0, 1.0, 1.0, 1.0]}, "run_times": ["search over shapes, conformers and spins, with the learned potential OrbMol-v2, 4 runs (5 atoms): 8 to 19 s each on 4 vCPUs (AMD EPYC, Intel Xeon).", "ωB97X-D3(BJ) relaxations and vibrations, and single points in four functionals, in PySCF, 2 runs (5 atoms): 105 to 147 s each on 8 vCPUs (AMD EPYC).", "ωB97X-D3(BJ) relaxations and vibrations, and single points in four functionals, in PySCF, 2 runs (5 atoms): 83 to 118 s each on 4 vCPUs (AMD EPYC, Intel Xeon).", "search for a reaction's path, with the learned potential OrbMol-v2, 2 runs (10 atoms): 168 to 337 s each on 16 vCPUs (AMD EPYC).", "ωB97X-D3(BJ) saddle search and vibrations, and single points in four functionals, in PySCF (10 atoms): 2,735 s on 16 vCPUs (AMD EPYC).", "CCSD(T) in a triple-zeta basis, and MP2 in that and a quadruple-zeta one, in PySCF (10 atoms): 4,474 s on 32 vCPUs (Intel Xeon).", "CCSD(T) in a triple-zeta basis, and MP2 in that and a quadruple-zeta one, in PySCF, 3 runs (5 atoms): 122 to 581 s each on 8 vCPUs (AMD EPYC).", "CCSD(T) in a triple-zeta basis, and MP2 in that and a quadruple-zeta one, in PySCF (5 atoms): 98 s on 4 vCPUs (AMD EPYC)."]}